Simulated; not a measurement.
{"subject": "Diffusion of the Si vacancy along the coincidence interface of Pnma NiSi(010) with two sheets of graphene", "series": ["Vacancies, alone or with a guest, diffusing along the coincidence interface of Pnma NiSi(010) with two sheets of graphene, in which the moving element changes", "Diffusion of the Si vacancy along interfaces of NiSi (MnP type), in which the liner or cap changes"], "method": "Plane-wave PAW r²SCAN+rVV10, at a cutoff of 480 eV, with no spin–orbit coupling, zero-point energy, tunnelling or entropy. The periodic cell has 214 sites and one defect, 7.5 Å from its images. Its size is fixed, as are the atoms at its second interface, 15.1 Å away through the NiSi and 6.9 Å on the other side. The sheets were kept from sliding as a whole. The perfect crystal's cell has 96 sites, and meshes that are about as dense. A learned potential proposed the defect's forms and the hops between them, some of several atoms at once, from 4.5 Å into the NiSi, where heights are negative, to 1.0 Å beyond the interface. An optimiser of ours then relaxed on r²SCAN+rVV10's forces the forms that might be lowest, and the forms and saddles of the lowest routes, aiming at 0.03 eV/Å, on 3 k-points and with a Gaussian smearing of 0.25 eV. Those runs had no spin. Hops in which atoms pass from site to site in a ring round the cell, or that take an antisite about half its width from the rest of the defect, were left out. Each relaxed hop was traced from end to end, in steps that move no atom by more than about 1 Å, so a short one may have no points but its ends and its top. No frequencies were calculated. Each energy is a single point on 24 k-points, with a search for lower electronic states, extrapolated from a smearing of 0.15 eV. There the program solves a few k-points and interpolates to the rest, and the search's trials take a coarser mesh. The other methods are such single points on r²SCAN+rVV10's deciding structures, on 24 k-points, scaled to their own volume of NiSi: rev-vdW-DF2 (390 eV, lengths × 1.009) and RPBE+D4 (390 eV, lengths × 0.9953). Lengths, charges and moments are r²SCAN+rVV10's. A route is a chain of hops that carries the defect on without end, at least partly along the named direction, and its migration barrier is its highest point over that defect's lowest form. Either element could hop into the vacancy, making antisites near it (up to three in the search's starts), so the defect is any such group that lacks one Si atom, and it travels whole. Routes that need a second vacancy are left out. The clean interface has the crystal's composition, and a strongly bound defect may mean that a real one doesn't. Each migration barrier counts from the lowest state in its own cell, so where the interface binds the mover it can have a higher one than the crystal and still carry more.", "known_errors": "In random cases without a gap, a second search, twice as hard and on another potential, changed the easiest direction's value by 0.03 eV on average (2% of the mean value), and by over 0.1 eV in 4 of 32, and the other direction's by 0.02 eV on average (1% of the mean value), and by over 0.1 eV in 3 of 32. In tests, mostly of metals' grain boundaries, a new search in a cell of about twice the area changed the easiest direction's value by 0.15 eV on average (8% of the mean value), and by over 0.1 eV in 7 of 12, and the other direction's by 0.13 eV on average (6% of the mean value), and by over 0.1 eV in 3 of 11. One ordered boundary or interface at 0 K isn't a real one, which is more disordered and has many routes. ", "lab_check": "This sort missed its lab check, of activation energies along wires' interfaces. Differences between liners or caps were off by 0.39 eV, or 128% of their measured size. Real liners and caps are often amorphous, and ours are crystals.", "clean_interface": {"method": "r²SCAN+rVV10", "surface_cells_of_wire_and_partner": [4, 21], "angle_between_their_shortest_lattice_vectors_deg": 12.6, "wire_strain_percent": 0, "partner_principal_strains_percent": [2.4, 1.0], "wire_thickness_A": 15.1, "partner_thickness_A": 6.9, "wire_atoms_in_a_full_layer": 16, "wire_atoms_added_at_the_interface": 2, "wires_outer_layers": [{"atoms": 18, "spacing_from_the_partners_first_layer_A": 3.51}], "pairs_across_the_interface": {"Ni-C": {"shortest_A": 3.1}, "Si-C": {"shortest_A": 3.19}}, "work_of_separation_J_m2": 0.41, "parted_face": "The faces keep the interface's own arrangement or number of atoms, so they aren't both perfect.", "work_of_adhesion_against_a_perfect_face_J_m2": 0.42, "work_of_parting_one_layer_within_the_wire_J_m2": 3.27, "found_by": "learned potentials' searches over translations and the number of the wire's formula units, with the lowest forms relaxed in r²SCAN+rVV10. The orientation and termination were chosen, and the interface was kept sharp."}, "doubts": ["Some of these results are doubtful; see the notes after them."], "in_the_perfect_crystal": [{"defect": "the Si vacancy", "searched": {"PET-MAD": {"starts": 283, "forms": 173, "paths": 52}, "r²SCAN+rVV10": {"forms": 7, "paths": 1}}, "forms": [{"form": "A", "emptiest_Si_site_before_it_was_emptied": {"neighbours_A": {"Ni": [2.26, 2.3, 2.3, 2.36, 2.38, 2.38], "Si": [2.64, 2.64]}, "next_atom_beyond_those_A": 3.15, "Voronoi_volume_A3": 12.3}, "nearest_atom_to_that_site_now_A": 2.24, "over_the_lowest_form_eV": {"r²SCAN+rVV10": 0.0}}, {"form": "B", "antisites": ["Ni on Si, 2.4 Å from the empty site"], "element_of_the_empty_site": "Ni", "emptiest_Ni_site_before_it_was_emptied": {"neighbours_A": {"Si": [2.26, 2.3, 2.3, 2.36, 2.38, 2.38], "Ni": [2.64, 2.64, 2.68, 2.68]}, "next_atom_beyond_those_A": 3.34, "Voronoi_volume_A3": 11.4}, "nearest_atom_to_that_site_now_A": 1.87, "over_the_lowest_form_eV": {"r²SCAN+rVV10": 1.08}}, {"form": "C", "emptiest_Si_site_before_it_was_emptied": {"neighbours_A": {"Ni": [2.26, 2.3, 2.3, 2.36, 2.38, 2.38], "Si": [2.64, 2.64]}, "next_atom_beyond_those_A": 3.15, "Voronoi_volume_A3": 12.3}, "nearest_atom_to_that_site_now_A": 1.79, "host_atoms_well_off_their_sites": 1, "over_the_lowest_form_eV": {"r²SCAN+rVV10": 1.33}}, {"form": "D", "antisites": ["Ni on Si, 4.6 Å from the empty site"], "element_of_the_empty_site": "Ni", "emptiest_Ni_site_before_it_was_emptied": {"neighbours_A": {"Si": [2.26, 2.3, 2.3, 2.36, 2.38, 2.38], "Ni": [2.64, 2.64, 2.68, 2.68]}, "next_atom_beyond_those_A": 3.34, "Voronoi_volume_A3": 11.4}, "nearest_atom_to_that_site_now_A": 2.07, "over_the_lowest_form_eV": {"r²SCAN+rVV10": 1.73}}, {"form": "E", "antisites": ["Ni on Si, 4.0 Å from the empty site"], "element_of_the_empty_site": "Ni", "emptiest_Ni_site_before_it_was_emptied": {"neighbours_A": {"Si": [2.26, 2.3, 2.3, 2.36, 2.38, 2.38], "Ni": [2.64, 2.64, 2.68, 2.68]}, "next_atom_beyond_those_A": 3.34, "Voronoi_volume_A3": 11.4}, "nearest_atom_to_that_site_now_A": 2.11, "over_the_lowest_form_eV": {"r²SCAN+rVV10": 1.75}}, {"form": "F", "antisites": ["Ni on Si, 3.7 Å from the empty site"], "element_of_the_empty_site": "Ni", "emptiest_Ni_site_before_it_was_emptied": {"neighbours_A": {"Si": [2.26, 2.3, 2.3, 2.36, 2.38, 2.38], "Ni": [2.64, 2.64, 2.68, 2.68]}, "next_atom_beyond_those_A": 3.34, "Voronoi_volume_A3": 11.4}, "nearest_atom_to_that_site_now_A": 2.07, "over_the_lowest_form_eV": {"r²SCAN+rVV10": 1.77}}], "main_hops": [{"hop": 1, "between_forms": ["A", "A"], "atoms_that_move_A": [["Si", 2.41]], "Si_at_the_top": {"neighbours_A": {"Ni": [2.13, 2.14]}, "next_atom_beyond_those_A": 2.47, "Voronoi_volume_A3": 14.3, "Bader_charge_e": 0.67}, "top_over_its_two_ends_eV": {"r²SCAN+rVV10": [0.97, 0.97]}, "top_over_the_lowest_form_eV": {"r²SCAN+rVV10": 0.97}}], "lowest_route_in_any_direction": {"hops_in_a_repeat": 2, "repeat_A": 3.34, "highest_hop": 1, "migration_barrier_eV": {"r²SCAN+rVV10": 0.97, "rev-vdW-DF2": 0.93, "RPBE+D4": 0.95}}}], "at_the_interface": [{"defect": "the Si vacancy", "searched": {"PET-MAD": {"starts": 799, "forms": 322, "paths": 1322}, "r²SCAN+rVV10": {"forms": 15, "paths": 6, "further_tops_looked_at": 45}}, "forms": [{"form": "A", "atoms_between_sites": ["Ni", "Si"], "element_of_the_empty_site": "Ni", "emptiest_Ni_site_before_it_was_emptied": {"height_A": -1.46, "neighbours_A": {"Si": [2.22, 2.28, 2.29, 2.3, 2.31], "Ni": [2.49, 2.54, 2.8]}, "next_atom_beyond_those_A": 3.32, "Voronoi_volume_A3": 13.8}, "nearest_atom_to_that_site_now_A": 1.72, "host_atoms_well_off_their_sites": 1, "over_the_lowest_form_eV": {"r²SCAN+rVV10": 0.0}}, {"form": "B", "antisites": ["Ni on Si, 4.2 Å from the empty site"], "element_of_the_empty_site": "Ni", "emptiest_Ni_site_before_it_was_emptied": {"height_A": -1.37, "neighbours_A": {"Si": [2.17, 2.17, 2.33], "Ni": [2.4, 2.49, 2.56, 2.71]}, "next_atom_beyond_those_A": 3.1, "Voronoi_volume_A3": 15.2}, "nearest_atom_to_that_site_now_A": 2.11, "over_the_lowest_form_eV": {"r²SCAN+rVV10": 0.05}}, {"form": "C", "atoms_between_sites": ["Ni", "Si"], "element_of_the_empty_site": "Ni", "emptiest_Ni_site_before_it_was_emptied": {"height_A": -1.46, "neighbours_A": {"Si": [2.22, 2.28, 2.29, 2.3, 2.31], "Ni": [2.49, 2.54, 2.8]}, "next_atom_beyond_those_A": 3.32, "Voronoi_volume_A3": 13.8}, "nearest_atom_to_that_site_now_A": 1.63, "host_atoms_well_off_their_sites": 2, "over_the_lowest_form_eV": {"r²SCAN+rVV10": 0.07}}, {"form": "D", "atoms_between_sites": ["Ni", "Ni", "Si"], "element_of_the_empty_site": "Ni", "emptiest_Ni_site_before_it_was_emptied": {"height_A": -1.37, "neighbours_A": {"Si": [2.17, 2.17, 2.33], "Ni": [2.4, 2.49, 2.56, 2.71]}, "next_atom_beyond_those_A": 3.1, "Voronoi_volume_A3": 15.2}, "nearest_atom_to_that_site_now_A": 1.75, "host_atoms_well_off_their_sites": 3, "over_the_lowest_form_eV": {"r²SCAN+rVV10": 0.21}}, {"form": "E", "emptiest_Si_site_before_it_was_emptied": {"height_A": -1.57, "neighbours_A": {"Ni": [2.36, 2.39, 2.54, 2.57], "Si": [2.46, 2.5, 2.8]}, "next_atom_beyond_those_A": 3.17, "Voronoi_volume_A3": 17.1}, "nearest_atom_to_that_site_now_A": 2.34, "over_the_lowest_form_eV": {"r²SCAN+rVV10": 0.23}}, {"form": "F", "emptiest_Si_site_before_it_was_emptied": {"height_A": -3.56, "neighbours_A": {"Ni": [2.23, 2.25, 2.27, 2.28, 2.29, 2.43], "Si": [2.66, 2.68]}, "next_atom_beyond_those_A": 2.92, "Voronoi_volume_A3": 11.8}, "nearest_atom_to_that_site_now_A": 1.57, "host_atoms_well_off_their_sites": 2, "over_the_lowest_form_eV": {"r²SCAN+rVV10": 0.24}}, {"form": "G", "atoms_between_sites": ["Ni", "Ni", "Si"], "element_of_the_empty_site": "Ni", "emptiest_Ni_site_before_it_was_emptied": {"height_A": -1.46, "neighbours_A": {"Si": [2.22, 2.28, 2.29, 2.3, 2.31], "Ni": [2.49, 2.54, 2.8]}, "next_atom_beyond_those_A": 3.32, "Voronoi_volume_A3": 13.8}, "nearest_atom_to_that_site_now_A": 1.7, "host_atoms_well_off_their_sites": 2, "over_the_lowest_form_eV": {"r²SCAN+rVV10": 0.3}}, {"form": "H", "emptiest_Si_site_before_it_was_emptied": {"height_A": -1.37, "neighbours_A": {"Ni": [2.31, 2.35, 2.42], "Si": [2.43, 2.5, 2.57]}, "next_atom_beyond_those_A": 2.92, "Voronoi_volume_A3": 16.3}, "nearest_atom_to_that_site_now_A": 2.28, "over_the_lowest_form_eV": {"r²SCAN+rVV10": 0.32}}, {"form": "I", "antisites": ["Si on Ni, 2.2 Å from the empty site"], "atoms_between_sites": ["Ni", "Ni", "Si", "Si"], "element_of_the_empty_site": "Si", "emptiest_Si_site_before_it_was_emptied": {"height_A": -1.82, "neighbours_A": {"Ni": [2.2, 2.3, 2.31, 2.31, 2.5], "Si": [2.66]}, "next_atom_beyond_those_A": 3.02, "Voronoi_volume_A3": 16.8}, "nearest_atom_to_that_site_now_A": 2.17, "host_atoms_well_off_their_sites": 4, "over_the_lowest_form_eV": {"r²SCAN+rVV10": 0.34}}, {"form": "J", "emptiest_Si_site_before_it_was_emptied": {"height_A": -1.57, "neighbours_A": {"Ni": [2.36, 2.39, 2.54, 2.57], "Si": [2.46, 2.5, 2.8]}, "next_atom_beyond_those_A": 3.17, "Voronoi_volume_A3": 17.1}, "nearest_atom_to_that_site_now_A": 2.11, "host_atoms_well_off_their_sites": 3, "over_the_lowest_form_eV": {"r²SCAN+rVV10": 0.93}}], "main_hops": [{"hop": 1, "between_forms": ["H", "E"], "atoms_that_move_A": [["Si", 2.37]], "Si_at_the_top": {"height_A": -1.72, "neighbours_A": {"Ni": [2.18, 2.59, 2.67], "Si": [2.36, 2.78]}, "next_atom_beyond_those_A": 2.93, "Voronoi_volume_A3": 20.4, "Bader_charge_e": 0.26}, "top_over_its_two_ends_eV": {"r²SCAN+rVV10": [0.18, 0.27]}, "top_over_the_lowest_form_eV": {"r²SCAN+rVV10": 0.5}}, {"hop": 2, "between_forms": ["F", "J"], "atoms_that_move_A": [["Si", 2.07]], "Si_at_the_top": {"height_A": -1.58, "neighbours_A": {"Ni": [2.21, 2.36], "Si": [2.36]}, "next_atom_beyond_those_A": 2.78, "Voronoi_volume_A3": 20.5, "Bader_charge_e": 0.34}, "top_over_its_two_ends_eV": {"r²SCAN+rVV10": [0.8, 0.11]}, "top_over_the_lowest_form_eV": {"r²SCAN+rVV10": 1.04}}, {"hop": 3, "between_forms": ["F", "H"], "atoms_that_move_A": [["Si", 3.13], ["Ni", 1.67], ["Si", 1.21]], "Si_at_the_top": {"height_A": -2.17, "neighbours_A": {"Ni": [2.16, 2.2, 2.44, 2.66], "Si": [2.24, 2.36]}, "next_atom_beyond_those_A": 2.98, "Voronoi_volume_A3": 15.4}, "top_over_its_two_ends_eV": {"r²SCAN+rVV10": [0.91, 0.83]}, "top_over_the_lowest_form_eV": {"r²SCAN+rVV10": 1.15}}, {"hop": 4, "between_forms": ["E", "J"], "atoms_that_move_A": [["Ni", 1.68], ["Si", 1.48], ["Si", 1.39]], "Ni_at_the_top": {"height_A": -2.98, "neighbours_A": {"Si": [2.15, 2.23, 2.24, 2.44], "Ni": [2.35, 2.63, 2.64, 2.64, 2.74]}, "next_atom_beyond_those_A": 2.86, "Voronoi_volume_A3": 14.2, "Bader_charge_e": -0.48}, "top_over_its_two_ends_eV": {"r²SCAN+rVV10": [0.93, 0.23]}, "top_over_the_lowest_form_eV": {"r²SCAN+rVV10": 1.16}}], "lowest_route_along_[100]": {"hops_in_a_repeat": 4, "repeat_A": {"[100]": 5.1, "[00-1]": 5.56}, "highest_hop": 4, "migration_barrier_eV": {"r²SCAN+rVV10": 1.16, "rev-vdW-DF2": 1.21, "RPBE+D4": 1.44}}, "lowest_route_along_[00-1]": {"hops_in_a_repeat": 4, "repeat_A": {"[100]": 5.1, "[00-1]": 5.56}, "highest_hop": 4, "migration_barrier_eV": {"r²SCAN+rVV10": 1.16, "rev-vdW-DF2": 1.21, "RPBE+D4": 1.44}}}], "result": {"in the perfect crystal": {"migration_barrier_eV": {"r²SCAN+rVV10": 0.97, "rev-vdW-DF2": 0.93, "RPBE+D4": 0.95}}, "along [100]": {"migration_barrier_eV": {"r²SCAN+rVV10": 1.16, "rev-vdW-DF2": 1.21, "RPBE+D4": 1.44}}, "along [00-1]": {"migration_barrier_eV": {"r²SCAN+rVV10": 1.16, "rev-vdW-DF2": 1.21, "RPBE+D4": 1.44}}, "segregation_energy_eV_negative_if_bound": {"r²SCAN+rVV10": -1.12, "rev-vdW-DF2": -1.2, "RPBE+D4": -1.42}, "easiest_top_over_the_lowest_state_in_the_perfect_crystal_eV": {"r²SCAN+rVV10": 0.04, "rev-vdW-DF2": 0.01, "RPBE+D4": 0.02}, "easiest_direction_less_the_perfect_crystal_eV": {"r²SCAN+rVV10": 0.19, "rev-vdW-DF2": 0.28, "RPBE+D4": 0.49}, "agreement": "The methods agree on the sign. In r²SCAN+rVV10, rev-vdW-DF2 and RPBE+D4 the migration barrier is higher along the interface. They span 0.30 eV, or 61% of the largest.", "with_the_segregation_energy_counted": {"about": "That difference plus the segregation energy is the change in the activation energy of the flux that this defect carries, while it's dilute and in equilibrium with the perfect crystal. A strongly bound one soon fills its sites, and then gains less. Another defect may carry more.", "easiest_direction_less_the_perfect_crystal_eV": {"r²SCAN+rVV10": -0.93, "rev-vdW-DF2": -0.92, "RPBE+D4": -0.93}, "agreement": "The methods agree on the sign. In r²SCAN+rVV10, rev-vdW-DF2 and RPBE+D4 that flux has a lower activation energy along the interface. They span 0.01 eV, or 1% of the largest."}, "log10_rates": {"about": "The common logarithm of (kT/h) exp(−E/kT), per second, with that migration barrier as E. The prefactor is assumed, and entropies and correlation are left out, so it may be off by a few powers of ten. It's for a defect that is already there.", "at_100_C": {"easiest direction": {"r²SCAN+rVV10": -2.8, "rev-vdW-DF2": -3.5, "RPBE+D4": -6.6, "spread": 3.8}, "perfect crystal": {"r²SCAN+rVV10": -0.2, "rev-vdW-DF2": 0.3, "RPBE+D4": 0.1, "spread": 0.5}}, "at_400_C": {"easiest direction": {"r²SCAN+rVV10": 4.5, "rev-vdW-DF2": 4.1, "RPBE+D4": 2.4, "spread": 2.1}, "perfect crystal": {"r²SCAN+rVV10": 5.9, "rev-vdW-DF2": 6.2, "RPBE+D4": 6.0, "spread": 0.3}}}}, "structures": {"of": "the Si vacancy, at the interface, relaxed in r²SCAN+rVV10", "cell_A": [[5.0979, 5.5565, 0.0], [-10.1958, 11.1131, 0.0], [0.3987, -1.5391, 21.9629]], "interface_at_z_A": 10.98, "symbols": "Ni Ni Ni Ni Ni Ni Ni Ni C C C C C C C C C C C C C C C C C C C C C C C C C C C C C C C C C C C C C C C C C C Si Si Si Si Si Si Si Si Ni Ni Ni Ni Ni Ni Ni Ni Ni Ni Ni Ni Ni Ni Ni Ni Ni Ni Ni Ni Ni Ni Ni Ni Ni Ni Ni Ni Ni Ni Ni Ni Ni Ni Ni Ni Ni Ni Ni Ni Ni Ni Ni Ni Ni Ni Ni Ni Ni Ni Ni Ni Ni Ni Ni Ni C C C C C C C C C C C C C C C C C C C C C C C C C C C C C C C C C C C C C C C C C C Ni Si Si Si Si Si Si Si Si Si Si Si Si Si Si Si Si Si Si Si Si Si Si Si Si Si Si Si Si Si Si Si Si Si Si Si Si Si Si Si Si Si Si Si Si Si Si Si Si Si Si Si Si Si Si Si Si", "lowest_form_A": [[0.62, 7.2, 19.62], [3.17, 6.53, 19.61], [-4.48, 7.21, 19.62], [-1.93, 6.53, 19.61], [-4.48, 12.77, 19.61], [-1.94, 12.1, 19.61], [0.63, 1.66, 19.6], [-7.03, 12.1, 19.61], [-3.02, 2.6, 16.07], [1.75, 6.74, 16.07], [2.8, 5.77, 16.07], [2.48, 4.36, 16.07], [3.53, 3.39, 16.07], [-6.99, 13.09, 16.07], [-1.08, 11.06, 16.11], [-1.4, 9.65, 16.11], [-0.35, 8.68, 16.1], [-0.68, 7.27, 16.09], [0.38, 6.3, 16.08], [0.05, 4.89, 16.07], [1.11, 3.92, 16.07], [0.78, 2.51, 16.07], [1.83, 1.54, 16.07], [-8.69, 11.24, 16.07], [-4.24, 13.97, 16.08], [-4.56, 12.56, 16.1], [-3.51, 11.59, 16.11], [-3.83, 10.18, 16.11], [-2.78, 9.21, 16.11], [-3.1, 7.8, 16.1], [-2.05, 6.83, 16.1], [-2.38, 5.42, 16.09], [-1.32, 4.45, 16.08], [-1.65, 3.04, 16.07], [-0.59, 2.06, 16.07], [-0.92, 0.66, 16.06], [0.14, -0.32, 16.07], [-5.29, 14.94, 16.07], [-5.94, 12.12, 16.08], [-6.26, 10.71, 16.09], [-5.21, 9.74, 16.11], [-5.53, 8.33, 16.11], [-4.48, 7.36, 16.11], [-4.8, 5.95, 16.1], [-3.75, 4.98, 16.09], [1.02, 9.12, 16.08], [-7.63, 10.27, 16.08], [-7.96, 8.86, 16.09], [-6.9, 7.89, 16.1], [-2.13, 12.03, 16.11], [-0.2, 5.09, 19.54], [2.36, 3.11, 19.54], [-5.3, 5.1, 19.55], [-2.74, 3.09, 19.54], [-5.31, 10.66, 19.54], [-2.75, 8.65, 19.55], [-0.19, -0.46, 19.53], [-7.85, 8.66, 19.53], [-1.82, 4.42, 21.16], [0.73, 3.76, 21.16], [-1.83, 9.98, 21.16], [-4.37, 3.76, 21.16], [-6.92, 9.98, 21.16], [-4.38, 9.33, 21.16], [3.28, 4.42, 21.16], [-9.47, 9.33, 21.16], [0.25, 8.75, 0.88], [-2.3, 2.51, 0.88], [-4.86, 8.76, 0.87], [-2.3, 8.07, 0.88], [-4.85, 14.32, 0.88], [-7.41, 8.07, 0.88], [0.25, 3.2, 0.88], [-7.4, 13.63, 0.88], [-2.22, 5.98, 2.52], [0.34, 5.3, 2.53], [-2.22, 11.53, 2.53], [-4.77, 5.3, 2.53], [-7.32, 11.53, 2.54], [-4.77, 10.85, 2.52], [2.89, 5.98, 2.54], [-9.86, 10.85, 2.54], [0.24, 8.76, 4.18], [-2.3, 2.52, 4.19], [-4.86, 8.76, 4.17], [-2.31, 8.08, 4.17], [-4.86, 14.31, 4.19], [-7.42, 8.07, 4.2], [0.25, 3.2, 4.2], [-7.4, 13.63, 4.19], [-2.22, 5.99, 5.82], [0.33, 5.3, 5.83], [-2.23, 11.53, 5.85], [-4.77, 5.29, 5.8], [-7.32, 11.53, 5.84], [-4.77, 10.84, 5.86], [2.88, 5.99, 5.86], [-9.87, 10.86, 5.87], [0.25, 8.77, 7.44], [-2.31, 2.57, 7.52], [-4.87, 8.73, 7.55], [-2.33, 8.08, 7.5], [-4.85, 14.3, 7.54], [-7.39, 8.04, 7.49], [0.26, 3.2, 7.58], [2.79, 2.56, 7.54], [-2.2, 6.02, 9.07], [0.34, 5.36, 9.07], [-2.12, 11.45, 9.07], [-4.73, 5.25, 9.07], [-7.32, 11.41, 9.13], [-4.8, 10.87, 9.1], [2.85, 6.1, 9.04], [0.38, -0.23, 9.05], [2.1, 8.06, 12.7], [0.73, 7.61, 12.7], [2.83, 5.68, 12.68], [1.45, 5.23, 12.69], [3.56, 3.3, 12.68], [2.18, 2.85, 12.69], [-1.05, 10.97, 12.7], [-2.43, 10.52, 12.7], [-0.32, 8.59, 12.7], [-1.7, 8.14, 12.7], [0.4, 6.2, 12.7], [-0.97, 5.76, 12.7], [1.13, 3.82, 12.69], [-0.24, 3.38, 12.69], [1.86, 1.44, 12.69], [0.48, 1.0, 12.69], [-4.21, 13.88, 12.69], [-5.58, 13.44, 12.68], [-3.48, 11.5, 12.7], [-4.86, 11.05, 12.69], [-2.75, 9.12, 12.7], [-4.13, 8.67, 12.7], [-2.02, 6.73, 12.7], [-3.4, 6.29, 12.7], [-1.3, 4.35, 12.7], [-2.67, 3.91, 12.7], [-0.57, 1.97, 12.69], [-1.94, 1.53, 12.69], [0.16, -0.41, 12.68], [3.88, 4.7, 12.68], [-5.91, 12.02, 12.68], [-7.28, 11.58, 12.69], [-5.18, 9.64, 12.7], [-6.56, 9.2, 12.7], [-4.45, 7.26, 12.71], [-5.83, 6.82, 12.71], [-3.72, 4.88, 12.7], [-0.0, 10.0, 12.7], [-7.61, 10.17, 12.7], [-8.98, 9.73, 12.69], [-6.88, 7.79, 12.71], [-3.16, 12.91, 12.7], [-5.83, 13.18, 9.6], [-0.94, 7.79, 21.15], [1.62, 5.95, 21.15], [-6.04, 7.8, 21.15], [-3.48, 5.95, 21.15], [-6.03, 13.36, 21.15], [-3.49, 11.51, 21.15], [-0.93, 2.23, 21.15], [1.61, 0.4, 21.15], [-0.62, 6.56, 0.85], [1.93, 4.71, 0.86], [-5.73, 6.56, 0.85], [-3.17, 4.7, 0.85], [-5.73, 12.12, 0.85], [-3.18, 10.26, 0.85], [-0.62, 1.01, 0.86], [-8.27, 10.27, 0.86], [-1.36, 9.35, 2.52], [1.2, 7.48, 2.53], [-6.46, 9.34, 2.53], [-3.91, 7.48, 2.52], [-6.45, 14.9, 2.53], [-3.91, 13.04, 2.53], [-1.34, 3.79, 2.53], [1.2, 1.93, 2.54], [-0.62, 6.58, 4.18], [1.94, 4.7, 4.2], [-5.73, 6.57, 4.18], [-3.16, 4.7, 4.18], [-5.72, 12.12, 4.2], [-3.18, 10.26, 4.19], [-0.61, 1.01, 4.21], [-8.28, 10.26, 4.2], [-1.37, 9.35, 5.85], [1.21, 7.49, 5.85], [-6.44, 9.33, 5.86], [-3.91, 7.49, 5.85], [3.76, 3.79, 5.88], [-3.93, 13.03, 5.89], [-1.34, 3.79, 5.87], [1.21, 1.95, 5.9], [-0.64, 6.59, 7.51], [1.89, 4.75, 7.54], [-5.71, 6.52, 7.51], [-3.18, 4.75, 7.51], [-5.77, 12.1, 7.52], [-3.2, 10.26, 7.57], [-0.64, 1.04, 7.54], [-8.27, 10.22, 7.52], [1.09, 7.52, 9.16], [-6.5, 9.32, 9.2], [-3.96, 7.4, 9.17], [3.65, 4.06, 9.16], [-3.7, 12.99, 9.24], [-1.39, 3.91, 9.14], [1.24, 1.85, 9.18], [-1.32, 9.3, 9.16]], "top_of_the_easiest_route_A": [[0.62, 7.2, 19.62], [3.17, 6.53, 19.61], [-4.48, 7.21, 19.62], [-1.93, 6.53, 19.61], [-4.48, 12.77, 19.61], [-1.94, 12.1, 19.61], [0.63, 1.66, 19.6], [-7.03, 12.1, 19.61], [-3.02, 2.6, 16.07], [1.75, 6.74, 16.07], [2.8, 5.77, 16.07], [2.48, 4.36, 16.07], [3.53, 3.39, 16.07], [-6.99, 13.09, 16.07], [-1.08, 11.06, 16.11], [-1.4, 9.65, 16.11], [-0.35, 8.68, 16.1], [-0.68, 7.27, 16.09], [0.38, 6.3, 16.08], [0.05, 4.89, 16.07], [1.11, 3.92, 16.07], [0.78, 2.51, 16.07], [1.83, 1.54, 16.07], [-8.69, 11.24, 16.07], [-4.24, 13.97, 16.08], [-4.56, 12.56, 16.1], [-3.51, 11.59, 16.11], [-3.83, 10.18, 16.11], [-2.78, 9.21, 16.11], [-3.1, 7.8, 16.1], [-2.05, 6.83, 16.1], [-2.38, 5.42, 16.09], [-1.32, 4.45, 16.08], [-1.65, 3.04, 16.07], [-0.59, 2.06, 16.07], [-0.92, 0.66, 16.06], [0.14, -0.32, 16.07], [-5.29, 14.94, 16.07], [-5.94, 12.12, 16.08], [-6.26, 10.71, 16.09], [-5.21, 9.74, 16.11], [-5.53, 8.33, 16.11], [-4.48, 7.36, 16.11], [-4.8, 5.95, 16.1], [-3.75, 4.98, 16.09], [1.02, 9.12, 16.08], [-7.63, 10.27, 16.08], [-7.96, 8.86, 16.09], [-6.9, 7.89, 16.1], [-2.13, 12.03, 16.11], [-0.2, 5.09, 19.54], [2.36, 3.11, 19.54], [-5.3, 5.1, 19.55], [-2.74, 3.09, 19.54], [-5.31, 10.66, 19.54], [-2.75, 8.65, 19.55], [-0.19, -0.46, 19.53], [-7.85, 8.66, 19.53], [-1.81, 4.42, 21.16], [0.73, 3.76, 21.16], [-1.82, 9.98, 21.15], [-4.36, 3.76, 21.15], [-6.93, 9.99, 21.15], [-4.38, 9.33, 21.16], [3.28, 4.42, 21.16], [-9.48, 9.33, 21.16], [0.26, 8.75, 0.88], [-2.3, 2.51, 0.9], [-4.85, 8.76, 0.88], [-2.29, 8.06, 0.88], [-4.86, 14.33, 0.87], [-7.4, 8.08, 0.86], [0.24, 3.2, 0.89], [-7.42, 13.64, 0.88], [-2.2, 5.95, 2.55], [0.33, 5.29, 2.56], [-2.21, 11.55, 2.49], [-4.74, 5.29, 2.5], [-7.33, 11.55, 2.52], [-4.77, 10.87, 2.5], [2.88, 5.97, 2.56], [-9.88, 10.86, 2.53], [0.25, 8.74, 4.22], [-2.3, 2.5, 4.22], [-4.84, 8.78, 4.09], [-2.28, 8.07, 4.14], [-4.86, 14.33, 4.17], [-7.41, 8.09, 4.12], [0.24, 3.19, 4.24], [-7.42, 13.65, 4.21], [-2.24, 5.97, 5.87], [0.3, 5.27, 5.95], [-2.19, 11.57, 5.74], [-4.76, 5.34, 5.86], [-7.33, 11.54, 5.84], [-4.78, 10.89, 5.71], [2.89, 5.95, 5.9], [-9.87, 10.85, 5.9], [0.23, 8.62, 7.4], [-2.31, 2.58, 7.62], [-4.88, 8.89, 7.27], [-2.41, 8.2, 7.45], [-4.78, 14.23, 7.55], [-7.3, 8.04, 7.4], [0.22, 3.18, 7.65], [2.84, 2.48, 7.57], [-2.68, 6.26, 8.97], [0.38, 5.3, 9.05], [-6.41, 7.01, 9.56], [-6.23, 4.89, 8.0], [-7.24, 11.35, 9.09], [-4.74, 10.74, 9.11], [2.89, 6.0, 9.04], [0.44, -0.3, 9.02], [2.1, 8.06, 12.68], [0.73, 7.61, 12.69], [2.83, 5.68, 12.66], [1.46, 5.23, 12.67], [3.56, 3.29, 12.68], [2.18, 2.85, 12.68], [-1.05, 10.96, 12.77], [-2.43, 10.52, 12.78], [-0.32, 8.59, 12.72], [-1.7, 8.14, 12.74], [0.4, 6.2, 12.68], [-0.97, 5.76, 12.69], [1.13, 3.82, 12.67], [-0.24, 3.38, 12.67], [1.86, 1.44, 12.69], [0.49, 1.0, 12.68], [-4.21, 13.88, 12.72], [-5.58, 13.43, 12.69], [-3.48, 11.5, 12.78], [-4.85, 11.05, 12.75], [-2.75, 9.11, 12.77], [-4.13, 8.67, 12.77], [-2.02, 6.73, 12.71], [-3.4, 6.29, 12.73], [-1.3, 4.35, 12.68], [-2.67, 3.91, 12.69], [-0.57, 1.97, 12.67], [-1.94, 1.53, 12.66], [0.16, -0.41, 12.68], [3.88, 4.7, 12.68], [-5.91, 12.02, 12.71], [-7.28, 11.58, 12.7], [-5.18, 9.64, 12.76], [-6.55, 9.2, 12.75], [-4.45, 7.26, 12.76], [-5.82, 6.82, 12.76], [-3.72, 4.88, 12.71], [0.0, 9.99, 12.73], [-7.61, 10.17, 12.72], [-8.98, 9.73, 12.7], [-6.88, 7.79, 12.76], [-3.16, 12.9, 12.76], [-5.67, 13.08, 9.58], [-0.93, 7.79, 21.15], [1.62, 5.94, 21.15], [-6.04, 7.81, 21.14], [-3.48, 5.95, 21.15], [-6.04, 13.36, 21.15], [-3.49, 11.51, 21.14], [-0.93, 2.23, 21.15], [1.6, 0.4, 21.15], [-0.61, 6.55, 0.86], [1.92, 4.72, 0.86], [-5.71, 6.57, 0.83], [-3.15, 4.7, 0.85], [-5.73, 12.14, 0.84], [-3.16, 10.26, 0.84], [-0.63, 1.01, 0.86], [-8.28, 10.28, 0.84], [-1.32, 9.36, 2.51], [1.2, 7.48, 2.55], [-6.47, 9.38, 2.49], [-3.88, 7.46, 2.5], [-6.47, 14.91, 2.54], [-3.91, 13.05, 2.5], [-1.34, 3.77, 2.56], [1.18, 1.94, 2.54], [-0.62, 6.53, 4.24], [1.9, 4.71, 4.24], [-5.7, 6.58, 4.15], [-3.18, 4.7, 4.22], [-5.74, 12.17, 4.14], [-3.14, 10.27, 4.14], [-0.62, 1.0, 4.23], [-8.29, 10.29, 4.18], [-1.36, 9.37, 5.82], [1.23, 7.43, 5.86], [-6.48, 9.38, 5.73], [-3.86, 7.54, 5.74], [3.79, 3.74, 5.91], [-3.88, 13.05, 5.84], [-1.38, 3.77, 5.93], [1.19, 1.96, 5.94], [-0.81, 6.59, 7.66], [1.94, 4.64, 7.57], [-5.27, 6.78, 7.65], [-3.4, 4.72, 7.6], [-5.7, 12.04, 7.49], [-3.27, 10.4, 7.38], [-0.62, 1.04, 7.58], [-8.21, 10.17, 7.49], [-2.53, 10.56, 9.75], [1.13, 7.41, 9.08], [-6.43, 9.23, 9.24], [-3.97, 8.31, 9.39], [3.74, 3.96, 9.18], [-3.54, 12.81, 9.22], [-1.54, 4.21, 9.1], [1.28, 1.78, 9.19]]}, "notes_on_the_results": {"doubts": ["For the Si vacancy, at the interface: in this narrow cell it can travel through its periodic image, by a closed row of displaced atoms or by leaving a part of itself behind, which is no lone defect's route. Such forms, and the hops whose proposed paths do so, were set aside. ", "For the Si vacancy, in the perfect crystal: in RPBE+D4, the program warns that its dispersion energy at its lowest form may not compare with other structures'.", "For the Si vacancy, in the perfect crystal: in RPBE+D4, the program warns that its dispersion energy at its highest point in any direction may not compare with other structures'."]}, "run_times": ["r²SCAN+rVV10 stresses of the perfect crystal, for its lattice, in the DFT code (8 atoms): 113 s on 16 vCPUs (AMD EPYC).", "search for forms and paths on the learned potential PET-MAD, 2 runs (213 atoms): 3,672 to 21,139 s each on 16 vCPUs (AMD EPYC).", "r²SCAN+rVV10 relaxations of forms, paths and saddles in the DFT code, 52 runs (95 to 213 atoms): 165 to 2,535 s each on 8 vCPUs (AMD EPYC, AMD EPYC 9755, Intel Xeon).", "search for forms and paths on the learned potential PET-MAD, 19 runs (95 to 213 atoms): 2 to 4,583 s each on 8 vCPUs (AMD EPYC, Intel Xeon).", "r²SCAN+rVV10 single point, with a search for lower electronic states, in the DFT code, 10 runs (213 atoms): 701 to 2,247 s each on 16 vCPUs (AMD EPYC, AMD EPYC 9755, Intel Xeon).", "r²SCAN+rVV10 single point, with a search for lower electronic states, in the DFT code, 5 runs (213 to 214 atoms): 43 to 55 s each on one H100.", "rev-vdW-DF2 stresses of the perfect crystal, for its lattice, in the DFT code (8 atoms): 86 s on 16 vCPUs (AMD EPYC).", "rev-vdW-DF2 single point, with a search for lower electronic states, in the DFT code, 3 runs (213 atoms): 630 to 1,715 s each on 16 vCPUs (Intel Xeon).", "rev-vdW-DF2 single point, with a search for lower electronic states, in the DFT code (213 atoms): 24 s on one H100.", "RPBE+D4 stresses of the perfect crystal, for its lattice, in the DFT code (8 atoms): 76 s on 16 vCPUs (AMD EPYC).", "RPBE+D4 single point, with a search for lower electronic states, in the DFT code, 3 runs (213 atoms): 322 to 1,108 s each on 16 vCPUs (AMD EPYC, Intel Xeon).", "RPBE+D4 single point, with a search for lower electronic states, in the DFT code (213 atoms): 28 s on one H100.", "rev-vdW-DF2 single point, with a search for lower electronic states, in the DFT code (214 atoms): 29 s on one H200.", "RPBE+D4 single point, with a search for lower electronic states, in the DFT code (214 atoms): 21 s on one H200.", "r²SCAN+rVV10 single point, with a search for lower electronic states, in the DFT code, 8 runs (95 to 96 atoms): 505 to 1,002 s each on 8 vCPUs (AMD EPYC, Intel Xeon).", "rev-vdW-DF2 single point, with a search for lower electronic states, in the DFT code, 3 runs (95 to 96 atoms): 313 to 482 s each on 8 vCPUs (AMD EPYC, Intel Xeon).", "RPBE+D4 single point, with a search for lower electronic states, in the DFT code, 3 runs (95 to 96 atoms): 253 to 301 s each on 8 vCPUs (AMD EPYC, Intel Xeon)."]}